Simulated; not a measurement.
{"formula": "TaNb9", "space_group": "P4/mmm", "property": "Bader charges", "method": {"name": "r²SCAN, with Bader's analysis of the density", "program": "our DFT code", "known_error": "In our tests on over 100 crystals, our DFT code's and VASP's mean charges of an element differed by 0.01 e in the median, and by about 0.3 e at most, in perchlorates, where our DFT code's match a calculation with all the electrons."}, "notes": ["Sites are numbered by element in the order of the structure's list, and are given only where an element's atoms differ by 0.05 e or more.", "A Bader charge is not an oxidation state: in a salt it's usually smaller, and in an alloy it also counts how the atoms share the space.", "Our own script averages the atoms' charges, and gives any maximum of the density on a bond between two like atoms of a non-metal or metalloid to those atoms.", "Electrons between the atoms, as in an electride, count as an atom's unless the density has a maximum there.", "The values leave out spin–orbit coupling."], "structure": {"cell": {"a": 3.301, "c": 16.536}, "sites": [["Ta", "1a", 0, 0, 0], ["Nb", "1d", 0.5, 0.5, 0.5], ["Nb", "2g", 0, 0, 0.1999], ["Nb", "2g", 0, 0, 0.4], ["Nb", "2h", 0.5, 0.5, 0.1006], ["Nb", "2h", 0.5, 0.5, 0.3]], "relaxed_in": "r²SCAN", "starting_structure": "a guess, made by putting other elements into another crystal's structure, and relaxing or resizing it with learned potentials"}, "values": {"mean_charges_e": {"Ta": -0.12, "Nb": 0.01}, "charges_of_unlike_sites_e": {"Nb1": 0.0, "Nb2": 0.01, "Nb3": 0.0, "Nb4": 0.05, "Nb5": 0.0}, "mean_basin_volumes_Å3": {"Ta": 19.0, "Nb": 17.9}}, "ground_state": {"method": "r²SCAN", "program": "our DFT code", "energy_above_hull_meV_per_atom": 2, "magnetic_order": "none"}, "run_times": {"this_property": ["Our DFT code, r²SCAN single point with Bader charges (10 atoms, 484 k-points): 31 s on 4 vCPUs (AMD EPYC)."]}}